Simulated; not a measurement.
{"material": "Cmcm Pd₃Te₂(010) on I-42d ZnSiAs₂(100)", "family": "metals on semiconductors and insulators", "design": {"substrate": "ZnSiAs2", "film": "Pd3Te2", "fit": 1}, "method": "One abrupt interface between two stoichiometric slabs in vacuum, at 0 K, with the film strained to the substrate. Indices are on the axes of each space group's standard setting. Each crystal was relaxed beforehand in r²SCAN+rVV10 in VASP. The learned potential PET-MAD ranked its faces and endings, and with D3 chose the arrangement, and but for magnetic metals and some other magnets set the film's thinning and inner displacements and each slab's far face, which DFT holds as they are. r²SCAN+rVV10 in our DFT code (PAW, 480 eV, dipole correction) relaxed up to 6 Å on each side of the interface, and the same atoms of each slab alone, for up to three pairs of endings. The values are those of the pair with the highest work of separation less the cost of its two cuts, which is the potential's less what the bare slabs gain in DFT. Band edges are those of the unstrained bulk crystals in HSE06, plus any spin–orbit shift from r²SCAN in VASP, lined up by the atoms' potentials in each slab's middle, and followed to the interface along any field there.", "check_against_measurements": {"summary": "The barriers were compared with published measurements on 249 pairs, whatever face was measured and with a pair's two barriers related by its measured gap, and were 0.45 eV off for electrons and 0.53 for holes (root mean square), with the largest misses on wide gaps. Their differences between two substrates under one metal beat predicting none, though for electrons only narrowly without the gaps of over 5 eV, but those between two metals on one substrate didn't: they were 0.44 eV off against 0.38, though 70% of those measured at 0.2 eV or more had the right sign. The works were compared with those of 62 pairs, mostly from liquid drops on ceramics or glass and then raised by 28% (the median by which the solid metals' calculated surface energies exceed their liquids' measured surface tensions), and were 0.76 J/m² too high on average, most of all on nitrides, SiC and diamond, and their differences were worse than predicting none (1.04 against 0.54 J/m²). The dipole is unchecked. Where two metals' barriers were calculated to differ by 0.65 eV or more, the measured difference was typically a third of that, so a ranking of metals is the calculation's, and may not hold in real contacts. The 25 electron barriers that were calculated at 0.6 eV or less, with 1.5 eV or more for holes, were 0.5 eV too low on average. About a fifth of the library was added after this comparison: most of its magnets, ordered alloys and semimetals, every crystal of over 24 atoms, and those with Pr, Nd or a noble gas. Eleven electron barriers with those metals, seven of them Cr's, were then 0.77 eV off, or 0.43 without Cr on BN, which was 2.2 eV too low. Three more were stopped unfinished.", "properties": {"electron barrier": {"bar": "missed, with an error in a change of substrate of 0.63 eV, against a bar of 0.40 and 1.31 for predicting no change", "least_change_taken_as_resolved": "0.65 eV"}, "hole barrier": {"bar": "missed, with an error in a change of substrate of 0.80 eV, against a bar of 0.40 and 1.71 for predicting no change", "least_change_taken_as_resolved": "0.8 eV"}}, "failed": {"a barrier's change between two metals on one substrate": "an error of 0.44 eV, against a bar of 0.40 and 0.38 for predicting no change", "work of separation": "an error in a change of 1.04 J/m², against a bar of 0.45 and 0.54 for predicting no change"}}, "warnings": ["Nothing tests how far the two crystals would react in time, or whether this interface could be grown. Other faces, endings or oxygen contents can give very different values."], "caution": "Some of these results are doubtful; see the notes after them.", "substrate": {"formula": "ZnSiAs2", "space_group": "I-42d", "lattice_lengths_A": [5.592, 5.592, 10.902], "face": "(100)", "cells_in_the_ending": 1, "outer_planes_before_relaxing": "As₂, Zn₂Si₂ at 1.4 Å, As₄ at 2.8 Å (the cut goes through a plane of As₄, and leaves it partly filled, with As₂)", "on_the_relaxed_bare_face": "each element's outermost atom lies at a depth of 0.0 Å for As, 1.5 Å for Si and 1.6 Å for Zn", "hse06_gap_eV": 1.69, "r2scan_rvv10_gap_without_spin_orbit_coupling_eV": 1.37, "spin_orbit_coupling_included": true, "bare_ionisation_energy_eV": 5.29, "bare_electron_affinity_eV": 3.59}, "film": {"formula": "Pd3Te2", "space_group": "Cmcm", "lattice_lengths_A": [3.875, 12.691, 7.969], "face": "(010)", "cells_in_the_ending": 1, "outer_planes_before_relaxing": "Pd₂, Te₂ at 1.1 Å, Pd₂ at 2.2 Å", "on_the_relaxed_bare_face": "each element's outermost atom lies at a depth of 0.0 Å for Pd and 0.6 Å for Te", "note": "The lattice lengths are the unstrained crystal's, and the bare levels the strained film's.", "bare_work_function_eV": 4.75}, "fit": "4 cells of Pd₃Te₂(010) on 2 of ZnSiAs₂(100), with [201] along [001], in 121.9 Å² and 208 atoms; the film is strained by +1.2% and −2.5% in the plane and +0.8% along its normal", "values": {"electron_barrier_eV": 1.06, "hole_barrier_eV": 0.63, "work_of_separation_J_per_m2": 1.4, "shortest_distance_across_A": 2.31, "interface_dipole_eV": 0.1}, "standard_errors": {}, "definitions": {"electron_barrier_eV": "The substrate's conduction edge less the Fermi level.", "hole_barrier_eV": "The Fermi level less the substrate's valence edge.", "work_of_separation_J_per_m2": "The energy to part the interface into two relaxed slabs, with the film still strained.", "shortest_distance_across_A": "The shortest distance between an atom of the substrate and one of the film.", "interface_dipole_eV": "How far joining raises the film's levels against the substrate's, from where a common vacuum level puts them."}, "search": ["the learned potential PET-MAD, with D3's dispersion, relaxed 48 placings of 3 pairs of endings, and has a work of separation of 1.44 J/m² for this one", "ZnSiAs₂ ends, before relaxing and in one cell of its face, in As₂, Zn₂Si₂ at 1.4 Å, As₄ at 2.8 Å (the cut goes through a plane of As₄, and leaves it partly filled, with As₂)", "Pd₃Te₂ ends, before relaxing and in one cell of its face, in Pd₂, Te₂ at 1.1 Å, Pd₂ at 2.2 Å"], "other_endings": ["in the same DFT with Pd₃Te₂ ending in Pd, Te₂ at 0.4 Å, Pd at 0.8 Å, Pd₂ at 2.5 Å, which ranks 0.44 J/m² behind: electron barrier 1.25 eV, hole barrier 0.44 eV, dipole −0.06 eV and work of separation 0.87 J/m², with a bare work function of 4.79 eV for Pd₃Te₂ and Pd–Si nearest across (its joined cell's furthest atom, of As, moved 0.99 Å; less sure, for a rearranged bare slab)", "in the same DFT with Pd₃Te₂ ending in Te, Pd₂ at 1.2 Å, Pd at 2.9 Å (the cut goes through a plane of Te₂, and leaves it partly filled, with Te), which ranks 0.66 J/m² behind: electron barrier 1.48 eV, hole barrier 0.21 eV, dipole −0.13 eV and work of separation 0.80 J/m², with a bare work function of 4.95 eV for Pd₃Te₂ and Pd–As nearest across (its joined cell's furthest atom, of Zn, moved 2.15 Å; less sure, for a rearranged joined cell and the start of a reaction or of mixing)"], "bonding": "shortest distance across 2.31 Å (Pd–Si, the film's atom first); contacts within 1.17 times their covalent radii and 0.7 Å of both atoms' shortest: Pd–Si 1.6 per nm² at 2.31–2.33 Å, Pd–Zn 2.5 per nm² at 2.41–2.68 Å, Pd–As 6.6 per nm² at 2.44–2.51 Å", "structure": {"cell_A": [[0.0, 10.902, 0.0], [-11.184, 0.0, 0.0], [0.0, 0.0, 48.0]], "symbols": "As As Zn Zn Si Si As As As As Zn Zn Si Si As As As As Zn Zn Si Si As As As As Zn Zn Si Si As As As As Zn Zn Si Si As As As As Zn Zn Si Si As As As As Zn Zn Si Si As As As As Zn Zn Si Si As As As As Zn Zn Si Si As As As As Zn Zn Si Si As As As As Zn Zn Si Si As As As As Zn Zn Si Si As As As As Zn Zn Si Si As As As As Zn Zn Si Si As As As As Zn Zn Si Si As As As As Zn Zn Si Si As As Pd Te Te Pd Pd Pd Te Te Pd Pd Pd Te Te Pd Pd Pd Te Te Pd Pd Pd Te Te Pd Pd Pd Te Te Pd Pd Pd Te Te Pd Pd Pd Te Te Pd Pd Pd Te Te Pd Pd Pd Te Te Pd Pd Pd Te Te Pd Pd Pd Te Te Pd Pd Pd Te Te Pd Pd Pd Te Te Pd Pd Pd Te Te Pd Pd Pd Te Te Pd Pd", "substrate_atoms": 128, "positions_from_the_learned_potential_A": [[-4.5, 0.59, 6.69], [-0.77, 9.71, 6.84], [-3.48, 6.35, 8.48], [-10.82, 2.21, 8.35], [-2.74, 10.7, 8.17], [-10.79, 8.13, 8.32], [-4.05, 9.56, 9.76], [-1.28, 6.88, 9.49], [-1.57, 1.4, 9.5], [-4.2, 4.14, 9.52], [-0.06, 0.07, 10.95], [-2.71, 8.11, 11.05], [-0.05, 5.44, 10.91], [-2.82, 2.78, 10.94], [-1.4, 4.09, 12.29], [-4.12, 1.36, 12.36], [-4.26, 6.81, 12.36], [-1.4, 9.54, 12.43], [-2.8, 5.45, 13.76], [-0.0, 2.73, 13.76], [-2.8, 10.9, 13.76], [-0.0, 8.18, 13.76], [-4.19, 9.54, 15.08], [-1.33, 6.81, 15.15], [-1.47, 1.36, 15.15], [-4.19, 4.09, 15.22], [-0.0, 10.9, 16.55], [-2.8, 8.18, 16.55], [-0.0, 5.45, 16.55], [-2.8, 2.73, 16.55], [-1.4, 4.09, 17.88], [-4.12, 1.36, 17.95], [-4.26, 6.81, 17.95], [-1.4, 9.54, 18.02], [-2.8, 5.45, 19.35], [-0.0, 2.73, 19.35], [-2.8, 10.9, 19.35], [-0.0, 8.18, 19.35], [-4.19, 9.54, 20.68], [-1.33, 6.81, 20.75], [-1.47, 1.36, 20.75], [-4.19, 4.09, 20.82], [-0.0, 10.9, 22.14], [-2.8, 8.18, 22.14], [-0.0, 5.45, 22.14], [-2.8, 2.73, 22.14], [-1.38, 4.08, 23.47], [-4.13, 1.34, 23.53], [-4.24, 6.82, 23.53], [-1.38, 9.52, 23.58], [-2.77, 5.44, 24.92], [-0.02, 2.68, 24.92], [-2.76, 10.87, 24.9], [-11.14, 8.25, 24.96], [-4.22, 9.6, 26.26], [-1.22, 6.78, 26.31], [-1.53, 1.36, 26.32], [-4.23, 4.04, 26.26], [-5.26, 0.47, 27.67], [-2.95, 7.94, 27.42], [-5.56, 5.41, 27.6], [-3.05, 2.56, 27.69], [-1.58, 3.98, 28.87], [-4.3, 6.79, 29.0], [-10.1, 0.59, 6.69], [-6.36, 9.71, 6.84], [-9.07, 6.35, 8.48], [-5.23, 2.21, 8.35], [-8.33, 10.7, 8.17], [-5.19, 8.13, 8.32], [-9.64, 9.56, 9.76], [-6.87, 6.88, 9.49], [-7.16, 1.4, 9.5], [-9.79, 4.14, 9.52], [-5.65, 0.07, 10.95], [-8.3, 8.11, 11.05], [-5.64, 5.44, 10.91], [-8.41, 2.78, 10.94], [-6.99, 4.09, 12.29], [-9.72, 1.36, 12.36], [-9.86, 6.81, 12.36], [-6.99, 9.54, 12.43], [-8.39, 5.45, 13.76], [-5.59, 2.73, 13.76], [-8.39, 10.9, 13.76], [-5.59, 8.18, 13.76], [-9.79, 9.54, 15.08], [-6.92, 6.81, 15.15], [-7.06, 1.36, 15.15], [-9.79, 4.09, 15.22], [-5.59, 10.9, 16.55], [-8.39, 8.18, 16.55], [-5.59, 5.45, 16.55], [-8.39, 2.73, 16.55], [-6.99, 4.09, 17.88], [-9.72, 1.36, 17.95], [-9.86, 6.81, 17.95], [-6.99, 9.54, 18.02], [-8.39, 5.45, 19.35], [-5.59, 2.73, 19.35], [-8.39, 10.9, 19.35], [-5.59, 8.18, 19.35], [-9.79, 9.54, 20.68], [-6.92, 6.81, 20.75], [-7.06, 1.36, 20.75], [-9.79, 4.09, 20.82], [-5.59, 10.9, 22.14], [-8.39, 8.18, 22.14], [-5.59, 5.45, 22.14], [-8.39, 2.73, 22.14], [-7.01, 4.09, 23.47], [-9.7, 1.34, 23.55], [-9.84, 6.83, 23.55], [-7.0, 9.55, 23.59], [-8.41, 5.43, 24.94], [-5.66, 2.68, 24.9], [-8.37, 10.9, 24.97], [-5.58, 8.21, 24.89], [-9.87, 9.71, 26.37], [-6.88, 6.82, 26.25], [-7.1, 1.37, 26.41], [-9.77, 3.99, 26.39], [-10.96, 0.64, 27.87], [-8.62, 7.94, 27.39], [-11.17, 5.32, 27.71], [-8.55, 2.57, 27.87], [-6.98, 4.06, 28.92], [-9.82, 6.72, 29.03], [-9.77, 4.0, 41.31], [-9.79, 6.72, 41.11], [-1.36, 4.0, 41.11], [-6.98, 6.72, 40.55], [-10.81, 2.97, 39.0], [-8.75, 5.03, 39.01], [-6.98, 6.72, 37.91], [-8.38, 2.64, 37.78], [-7.36, 9.08, 36.7], [-9.39, 7.09, 36.7], [-11.17, 5.4, 35.15], [-8.41, 5.36, 34.64], [-11.13, 2.63, 34.6], [-5.61, 5.38, 34.28], [-9.34, 1.55, 32.63], [-7.41, 3.55, 32.62], [-5.65, 5.37, 31.66], [-9.82, 3.85, 31.31], [-5.82, 7.88, 30.56], [-7.97, 5.78, 30.41], [-6.98, 1.27, 41.31], [-6.99, 4.0, 41.11], [-9.75, 1.27, 41.11], [-4.18, 4.0, 40.55], [-8.01, 0.25, 39.0], [-5.96, 2.31, 39.01], [-4.18, 4.0, 37.91], [-5.58, 10.82, 37.78], [-4.56, 6.36, 36.7], [-6.59, 4.37, 36.7], [-8.38, 2.63, 35.13], [-5.6, 2.63, 34.63], [-8.35, 10.81, 34.61], [-2.75, 2.61, 34.24], [-6.44, 9.81, 32.57], [-4.67, 1.04, 32.6], [-2.82, 2.66, 31.56], [-7.14, 1.12, 31.07], [-3.33, 4.99, 30.36], [-5.35, 2.98, 30.42], [-4.18, 9.45, 41.31], [-4.2, 1.27, 41.11], [-6.95, 9.45, 41.11], [-1.39, 1.27, 40.55], [-5.22, 8.42, 39.0], [-3.16, 10.48, 39.01], [-1.38, 1.27, 37.91], [-2.79, 8.09, 37.78], [-1.76, 3.63, 36.7], [-3.79, 1.64, 36.7], [-5.59, 10.84, 35.11], [-2.81, 10.78, 34.58], [-5.55, 8.14, 34.6], [-0.05, 10.84, 34.15], [-3.83, 7.08, 32.69], [-1.84, 9.1, 32.54], [-11.16, 10.8, 31.38], [-4.06, 9.82, 31.02], [-0.9, 1.85, 29.95], [-3.65, 1.07, 29.36], [-1.39, 6.72, 41.31], [-1.4, 9.45, 41.11], [-4.16, 6.72, 41.11], [-9.77, 9.45, 40.55], [-2.42, 5.7, 39.0], [-0.37, 7.76, 39.01], [-9.77, 9.45, 37.91], [-11.17, 5.37, 37.78], [-10.15, 0.91, 36.7], [-1.0, 9.82, 36.7], [-2.76, 8.08, 35.12], [-0.01, 8.13, 34.58], [-2.77, 5.35, 34.68], [-8.36, 8.1, 34.19], [-0.95, 4.41, 32.71], [-10.06, 6.32, 32.64], [-8.34, 8.21, 31.51], [-1.48, 6.7, 31.41], [-9.44, 1.46, 29.67], [-10.84, 8.34, 30.55]], "relaxed_positions_A": [[-4.5, 0.59, 6.69], [-0.77, 9.71, 6.84], [-3.48, 6.35, 8.48], [-10.82, 2.21, 8.35], [-2.74, 10.7, 8.17], [-10.79, 8.13, 8.32], [-4.05, 9.56, 9.76], [-1.28, 6.88, 9.49], [-1.57, 1.4, 9.5], [-4.2, 4.14, 9.52], [-0.06, 0.07, 10.95], [-2.71, 8.11, 11.05], [-0.05, 5.44, 10.91], [-2.82, 2.78, 10.94], [-1.4, 4.09, 12.29], [-4.12, 1.36, 12.36], [-4.26, 6.81, 12.36], [-1.4, 9.54, 12.43], [-2.8, 5.45, 13.76], [0.0, 2.73, 13.76], [-2.8, 10.9, 13.76], [0.0, 8.18, 13.76], [-4.19, 9.54, 15.08], [-1.33, 6.81, 15.15], [-1.47, 1.36, 15.15], [-4.19, 4.09, 15.22], [0.0, 10.9, 16.55], [-2.8, 8.18, 16.55], [0.0, 5.45, 16.55], [-2.8, 2.73, 16.55], [-1.4, 4.09, 17.88], [-4.12, 1.36, 17.95], [-4.26, 6.81, 17.95], [-1.4, 9.54, 18.02], [-2.8, 5.45, 19.35], [0.0, 2.73, 19.35], [-2.8, 10.9, 19.35], [0.0, 8.18, 19.35], [-4.19, 9.54, 20.68], [-1.33, 6.81, 20.75], [-1.47, 1.36, 20.75], [-4.19, 4.09, 20.82], [0.0, 10.9, 22.14], [-2.8, 8.18, 22.14], [0.0, 5.45, 22.14], [-2.8, 2.73, 22.14], [-1.38, 4.08, 23.47], [-4.12, 1.35, 23.54], [-4.25, 6.82, 23.54], [-1.39, 9.52, 23.59], [-2.77, 5.44, 24.93], [-0.02, 2.67, 24.93], [-2.76, 10.88, 24.91], [-11.15, 8.24, 24.96], [-4.22, 9.61, 26.27], [-1.23, 6.79, 26.32], [-1.54, 1.36, 26.34], [-4.22, 4.03, 26.25], [-5.28, 0.46, 27.7], [-2.94, 7.96, 27.45], [-5.55, 5.41, 27.59], [-3.09, 2.54, 27.71], [-1.61, 3.99, 28.86], [-4.28, 6.79, 29.0], [-10.1, 0.59, 6.69], [-6.36, 9.71, 6.84], [-9.07, 6.35, 8.48], [-5.23, 2.21, 8.35], [-8.33, 10.7, 8.17], [-5.19, 8.13, 8.32], [-9.64, 9.56, 9.76], [-6.87, 6.88, 9.49], [-7.16, 1.4, 9.5], [-9.79, 4.14, 9.52], [-5.65, 0.07, 10.95], [-8.3, 8.11, 11.05], [-5.64, 5.44, 10.91], [-8.41, 2.78, 10.94], [-6.99, 4.09, 12.29], [-9.72, 1.36, 12.36], [-9.86, 6.81, 12.36], [-6.99, 9.54, 12.43], [-8.39, 5.45, 13.76], [-5.59, 2.73, 13.76], [-8.39, 10.9, 13.76], [-5.59, 8.18, 13.76], [-9.79, 9.54, 15.08], [-6.92, 6.81, 15.15], [-7.06, 1.36, 15.15], [-9.79, 4.09, 15.22], [-5.59, 10.9, 16.55], [-8.39, 8.18, 16.55], [-5.59, 5.45, 16.55], [-8.39, 2.73, 16.55], [-6.99, 4.09, 17.88], [-9.72, 1.36, 17.95], [-9.86, 6.81, 17.95], [-6.99, 9.54, 18.02], [-8.39, 5.45, 19.35], [-5.59, 2.73, 19.35], [-8.39, 10.9, 19.35], [-5.59, 8.18, 19.35], [-9.79, 9.54, 20.68], [-6.92, 6.81, 20.75], [-7.06, 1.36, 20.75], [-9.79, 4.09, 20.82], [-5.59, 10.9, 22.14], [-8.39, 8.18, 22.14], [-5.59, 5.45, 22.14], [-8.39, 2.73, 22.14], [-7.01, 4.09, 23.46], [-9.69, 1.35, 23.55], [-9.84, 6.83, 23.56], [-7.01, 9.56, 23.6], [-8.41, 5.42, 24.95], [-5.67, 2.67, 24.9], [-8.37, 10.9, 24.98], [-5.58, 8.22, 24.89], [-9.88, 9.71, 26.37], [-6.88, 6.82, 26.25], [-7.11, 1.37, 26.42], [-9.76, 3.98, 26.41], [-10.99, 0.61, 27.91], [-8.61, 7.96, 27.39], [-11.18, 5.31, 27.71], [-8.54, 2.57, 27.9], [-6.96, 4.08, 28.93], [-9.82, 6.71, 29.01], [-9.78, 3.99, 41.31], [-9.8, 6.72, 41.11], [-1.37, 4.0, 41.11], [-6.98, 6.72, 40.54], [-10.81, 2.97, 39.0], [-8.76, 5.03, 39.0], [-6.98, 6.72, 37.91], [-8.38, 2.64, 37.78], [-7.36, 9.08, 36.7], [-9.39, 7.09, 36.7], [-11.18, 5.41, 35.14], [-8.39, 5.34, 34.64], [-11.14, 2.64, 34.63], [-5.6, 5.39, 34.29], [-9.4, 1.52, 32.61], [-7.44, 3.5, 32.63], [-5.66, 5.33, 31.69], [-9.82, 3.87, 31.32], [-5.83, 7.84, 30.59], [-7.97, 5.82, 30.4], [-6.98, 1.27, 41.31], [-7.0, 4.0, 41.11], [-9.76, 1.27, 41.11], [-4.19, 4.0, 40.54], [-8.02, 0.24, 39.0], [-5.96, 2.31, 39.0], [-4.19, 4.0, 37.91], [-5.59, 10.82, 37.78], [-4.57, 6.36, 36.7], [-6.6, 4.36, 36.7], [-8.39, 2.59, 35.13], [-5.61, 2.65, 34.65], [-8.35, 10.8, 34.6], [-2.74, 2.58, 34.23], [-6.47, 9.81, 32.58], [-4.66, 1.04, 32.6], [-2.82, 2.66, 31.58], [-7.12, 1.16, 31.12], [-3.26, 5.06, 30.43], [-5.29, 3.01, 30.42], [-4.19, 9.45, 41.31], [-4.2, 1.27, 41.11], [-6.96, 9.45, 41.11], [-1.39, 1.27, 40.54], [-5.22, 8.42, 39.0], [-3.17, 10.48, 39.0], [-1.39, 1.27, 37.91], [-2.79, 8.09, 37.78], [-1.77, 3.63, 36.7], [-3.8, 1.64, 36.7], [-5.61, 10.85, 35.12], [-2.85, 10.79, 34.59], [-5.57, 8.14, 34.62], [-0.09, 10.88, 34.12], [-3.8, 7.05, 32.66], [-1.84, 9.13, 32.56], [-11.2, 10.82, 31.37], [-4.08, 9.78, 31.05], [-0.89, 1.9, 29.99], [-3.65, 1.01, 29.38], [-1.39, 6.72, 41.31], [-1.41, 9.45, 41.11], [-4.16, 6.72, 41.11], [-9.78, 9.45, 40.54], [-2.43, 5.69, 39.0], [-0.37, 7.76, 39.0], [-9.78, 9.45, 37.91], [-11.18, 5.37, 37.78], [-10.16, 0.91, 36.7], [-1.0, 9.82, 36.7], [-2.78, 8.1, 35.11], [-0.02, 8.15, 34.61], [-2.77, 5.36, 34.68], [-8.37, 8.09, 34.19], [-0.94, 4.39, 32.67], [-10.07, 6.31, 32.66], [-8.35, 8.21, 31.52], [-1.4, 6.75, 31.47], [-9.43, 1.42, 29.69], [-10.84, 8.37, 30.48]], "largest_force_eV_per_A": 0.02}, "notes_on_the_results": {"known_limit": "Against measurements of liquid metals on crystals with a gap, this method's works of separation did worse than predicting no change. They are those of ideal, clean faces, and can be many times the measured ones, above all on diamond, SiC and nitrides. Our DFT code often warns that a k-mesh, which is shifted off Γ, lacks the crystal's symmetry. For 107 bulk crystals with that warning, the HSE06 gaps were within 0.1 eV of VASP's. Its effect on the slabs is untested. ", "warnings": ["ZnSiAs₂'s bare levels, and so the dipole, are those of its partly filled plane, and may be far from a real surface's. So may the line-up, where the crystals hardly bond.", "The joined cell has rearranged, moving an atom of Pd in Pd₃Te₂ by 2.1 Å, and another search could end elsewhere."]}, "run_times": ["structure search with the learned potential PET-MAD and D3 (208 atoms): 600 s on 16 vCPUs (AMD EPYC).", "r²SCAN+rVV10 potentials and edges of a bulk crystal in our DFT code (8 atoms): 8 s on 16 vCPUs (AMD EPYC).", "HSE06 band edges of a bulk crystal in our DFT code (8 atoms): 18 s on 16 vCPUs (Intel Xeon).", "r²SCAN+rVV10 relaxation of a slab in our DFT code, 7 runs (80 to 208 atoms): 120 to 1,642 s each on 16 vCPUs (AMD EPYC, Intel Xeon).", "r²SCAN+rVV10 single point of a slab in our DFT code, 3 runs (208 atoms): 398 to 741 s each on 60 vCPUs (AMD EPYC, Intel Xeon).", "r²SCAN+rVV10 single point of a slab in our DFT code, 4 runs (80 to 128 atoms): 157 to 325 s each on 16 vCPUs (AMD EPYC)."]}